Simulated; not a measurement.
{"formula": "V3Al", "space_group": "P4/mmm", "property": "magnetic ground state among collinear orders", "method": {"name": "r²SCAN", "program": "dft", "known_error": "On metals of V to Ni other than oxides and halides in our tests, it told rightly whether a magnet has a net moment or is an antiferromagnet in 82 of 96, made strong magnets' net moments 14% too large on average, and gave moments to 13 of 22 that have no magnetic order. Its competing phases and elements may have used any of our builds. Put on one zero, their energies agreed within 0.13 meV per atom in nine of ten, but about one magnetic run in fifty ended in another state."}, "notes": ["The moments are spins alone, and a site's is that within a sphere whose radius is about 0.4 of its atom's shortest bond.", "A label such as V2 counts that element's sites, in the structure's order.", "Plain r²SCAN's moments in the antiferromagnetic metals that we tested were about right where the measured ones are large, but 1 to 2 μB too high where those are about 2 μB or less. Plain r²SCAN also gives moments, small or large, to many metals that have no magnetic order.", "r²SCAN's large moments on V made several metals' volumes over 5% too large in our tests."], "caution": "Some of these results are doubtful; see the notes after them.", "structure": {"cell": {"a": 3.078, "c": 5.985}, "sites": [["V", "1a", 0, 0, 0], ["V", "2h", 0.5, 0.5, 0.2296], ["Al", "1b", 0, 0, 0.5]], "relaxed_in": "r²SCAN", "starting_structure": "a guess, made by putting other elements into another crystal's structure, and relaxing or resizing it with learned potentials"}, "values": {"magnetic_order": "antiferromagnetic", "kind_of_order_is_decided_in_this_method": true, "net_moment_μB_per_formula_unit": 0.0, "site_moments_μB": {"V2": [1.54, -1.54]}, "list_of_orders": [{"order": "the ground state's order (spins opposed in all of the V2–V2 pairs at 2.75 Å, all at 3.08 Å and all at 3.24 Å)", "energy_meV_per_magnetic_atom": -114}, {"order": "spins opposed in all of the V2–V2 pairs at 2.75 Å, none at 3.08 Å and all at 3.24 Å (1.1 μB on V)", "energy_meV_per_magnetic_atom": -51}, {"order": "spins opposed in all of the V2–V2 pairs at 2.75 Å, all at 3.08 Å and none at 3.24 Å (1.1 μB on V)", "energy_meV_per_magnetic_atom": -27}, {"order": "spins opposed in all of the V2–V2 pairs at 2.75 Å, none at 3.08 Å and none at 3.24 Å (0.6 μB on V)", "energy_meV_per_magnetic_atom": -3.3}, {"order": "no moments", "energy_meV_per_magnetic_atom": 0}]}, "ground_state": {"method": "r²SCAN", "program": "dft", "energy_above_hull_meV_per_atom": 47}, "notes_on_the_results": {"notes": ["By their coarse meshes of k-points, the list's energies can be several meV off.", "The crystal lies 47 meV per atom above another structure of this formula, one from our own calculations in space group Fm-3m.", "Spins are opposed in all of the V2–V2 pairs at 2.75 Å and in all at 3.08 Å. The spins form alternating (112) layers, 1.8 Å apart.", "This is the lowest state found from 18 collinear starts. The list's distances and energies, per magnetic atom, are from rougher runs with fewer k-points, on one structure close to the final one. With the two compared states relaxed and with the full k-points, this state lies 89 meV per magnetic atom below the state without moments. The atoms that count as magnetic here are 2/3 of the V."]}}